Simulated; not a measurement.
{"formula": "BaYNb6Cl18", "space_group": "R3", "property": "magnetic ground state among collinear orders", "method": {"name": "r²SCAN", "program": "dft", "known_error": "On insulators without a U in our tests, it told rightly whether a magnet has a net moment or is an antiferromagnet in 124 of 135, missed measured ordered moments by 0.4 μB on average, and gave an order to 9 of 22 that really have none. Its competing phases and elements may have used any of our builds. Put on one zero, their energies agreed within 0.13 meV per atom in nine of ten, but about one magnetic run in fifty ended in another state."}, "notes": ["The moments are spins alone, and a site's is that within a sphere whose radius is about 0.4 of its atom's shortest bond.", "A label such as Nb1 counts that element's sites, in the structure's order."], "caution": "Some of these results are doubtful; see the notes after them.", "structure": {"cell": {"a": 9.312, "c": 25.461}, "sites": [["Ba", "3a", 0, 0, -0.0025], ["Y", "3a", 0, 0, 0.2765], ["Nb", "9b", 0.0392, 0.1998, 0.8236], ["Nb", "9b", 0.1745, 0.7076, 0.4012], ["Cl", "9b", 0.0318, 0.2469, 0.2193], ["Cl", "9b", 0.0479, 0.2335, 0.6687], ["Cl", "9b", 0.0545, 0.243, 0.4465], ["Cl", "9b", 0.1204, 0.7096, 0.005], ["Cl", "9b", 0.15, 0.7123, 0.557], ["Cl", "9b", 0.1464, 0.7199, 0.7774]], "relaxed_in": "r²SCAN", "starting_structure": "a guess, made by putting other elements into another crystal's structure, and relaxing or resizing it with learned potentials"}, "values": {"magnetic_order": "ferromagnetic", "kind_of_order_is_decided_in_this_method": false, "net_moment_μB_per_formula_unit": 1.0, "magnetisation_T": 0.018, "site_moments_μB": {"Nb1": 0.1, "Nb2": 0.1}, "list_of_orders": [{"order": "parallel spins", "energy_meV_per_magnetic_atom": 0}, {"order": "no moments", "energy_meV_per_magnetic_atom": 16.7}]}, "ground_state": {"method": "r²SCAN", "program": "dft", "energy_above_hull_meV_per_atom": 17}, "notes_on_the_results": {"notes": ["No state with opposed spins was obtained to compare with parallel ones, so the kind of order isn't decided.", "By their coarse meshes of k-points, the list's energies can be several meV off.", "This is the lowest state found from three collinear starts. The list's distances and energies, per Nb, are from rougher runs with fewer k-points, on the structure relaxed from parallel spins. With the full k-points, and relaxed only where that promised a gain, the best other state lies 16.8 meV per Nb higher. In the list, the state at +16.7 is a metal.", "In r²SCAN, a gap as narrow as this crystal's is often half the real one, or less."]}}